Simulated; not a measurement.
{"material": "Ccce AuSn₄(001) on I4₁/a BaAu₂O₄(101)", "family": "metals on semiconductors and insulators", "design": {"substrate": "BaAu2O4", "film": "AuSn4", "fit": 1}, "method": "One abrupt interface between two stoichiometric slabs in vacuum, at 0 K, with the film strained to the substrate. Indices are on the axes of each space group's standard setting. Each crystal was relaxed beforehand in r²SCAN+rVV10 in VASP. The learned potential PET-MAD ranked its faces and endings, and with D3 chose the arrangement, and but for magnetic metals and some other magnets set the film's thinning and inner displacements and each slab's far face, which DFT holds as they are. r²SCAN+rVV10 in our DFT code (PAW, 480 eV, dipole correction) relaxed up to 6 Å on each side of the interface, and the same atoms of each slab alone, for up to three pairs of endings. The values are those of the pair with the highest work of separation less the cost of its two cuts, which is the potential's less what the bare slabs gain in DFT. Band edges are those of the unstrained bulk crystals in HSE06, plus any spin–orbit shift from r²SCAN in VASP, lined up by the atoms' potentials in each slab's middle, and followed to the interface along any field there.", "check_against_measurements": {"summary": "The barriers were compared with published measurements on 249 pairs, whatever face was measured and with a pair's two barriers related by its measured gap, and were 0.45 eV off for electrons and 0.53 for holes (root mean square), with the largest misses on wide gaps. Their differences between two substrates under one metal beat predicting none, though for electrons only narrowly without the gaps of over 5 eV, but those between two metals on one substrate didn't: they were 0.44 eV off against 0.38, though 70% of those measured at 0.2 eV or more had the right sign. The works were compared with those of 62 pairs, mostly from liquid drops on ceramics or glass and then raised by 28% (the median by which the solid metals' calculated surface energies exceed their liquids' measured surface tensions), and were 0.76 J/m² too high on average, most of all on nitrides, SiC and diamond, and their differences were worse than predicting none (1.04 against 0.54 J/m²). The dipole is unchecked. Where two metals' barriers were calculated to differ by 0.65 eV or more, the measured difference was typically a third of that, so a ranking of metals is the calculation's, and may not hold in real contacts. The 25 electron barriers that were calculated at 0.6 eV or less, with 1.5 eV or more for holes, were 0.5 eV too low on average. About a fifth of the library was added after this comparison: most of its magnets, ordered alloys and semimetals, every crystal of over 24 atoms, and those with Pr, Nd or a noble gas. Eleven electron barriers with those metals, seven of them Cr's, were then 0.77 eV off, or 0.43 without Cr on BN, which was 2.2 eV too low. Three more were stopped unfinished.", "properties": {"electron barrier": {"bar": "missed, with an error in a change of substrate of 0.63 eV, against a bar of 0.40 and 1.31 for predicting no change", "least_change_taken_as_resolved": "0.65 eV"}, "hole barrier": {"bar": "missed, with an error in a change of substrate of 0.80 eV, against a bar of 0.40 and 1.71 for predicting no change", "least_change_taken_as_resolved": "0.8 eV"}}, "failed": {"a barrier's change between two metals on one substrate": "an error of 0.44 eV, against a bar of 0.40 and 0.38 for predicting no change", "work of separation": "an error in a change of 1.04 J/m², against a bar of 0.45 and 0.54 for predicting no change"}}, "known_limit": "Against measurements of liquid metals on crystals with a gap, this method's works of separation did worse than predicting no change. They are those of ideal, clean faces, and can be many times the measured ones, above all on diamond, SiC and nitrides. Our DFT code often warns that a k-mesh, which is shifted off Γ, lacks the crystal's symmetry. For 107 bulk crystals with that warning, the HSE06 gaps were within 0.1 eV of VASP's. Its effect on the slabs is untested.", "warnings": ["Nothing tests how far the two crystals would react in time, or whether this interface could be grown. Other faces, endings or oxygen contents can give very different values."], "caution": "Some of these results are doubtful; see the notes after them.", "substrate": {"formula": "BaAu2O4", "space_group": "I4_1/a", "lattice_lengths_A": [6.426, 6.426, 10.284], "face": "(101)", "cells_in_the_ending": 2, "outer_planes_before_relaxing": "Au, Ba₂O₂ at 0.8 Å, O₂ at 1.0 Å, O₂ at 1.7 Å", "on_the_relaxed_bare_face": "each element's outermost atom lies at a depth of 0.0 Å for Au, 0.1 Å for O and 0.3 Å for Ba", "hse06_gap_eV": 3.01, "r2scan_rvv10_gap_without_spin_orbit_coupling_eV": 1.83, "spin_orbit_coupling_included": true, "bare_ionisation_energy_eV": 5.7, "bare_electron_affinity_eV": 2.69}, "film": {"formula": "AuSn4", "space_group": "Ccce", "lattice_lengths_A": [6.533, 11.803, 6.516], "face": "(001)", "cells_in_the_ending": 1, "outer_planes_before_relaxing": "Sn₂, Au at 1.1 Å, Sn₂ at 2.2 Å", "on_the_relaxed_bare_face": "each element's outermost atom lies at a depth of 0.0 Å for Sn and 1.3 Å for Au", "note": "The lattice lengths are the unstrained crystal's, and the bare levels the strained film's.", "bare_work_function_eV": 4.32}, "fit": "2 cells of AuSn₄(001) on 2 of BaAu₂O₄(101), with [1-10] along [1-1-1], in 77.9 Å² and 152 atoms; the film is strained by +2.7% and −1.6% in the plane and −0.4% along its normal", "values": {"electron_barrier_eV": 0.64, "hole_barrier_eV": 2.37, "work_of_separation_J_per_m2": 2.46, "shortest_distance_across_A": 2.12, "interface_dipole_eV": 0.98}, "standard_errors": {"electron_barrier_eV": 0.14, "hole_barrier_eV": 0.14, "interface_dipole_eV": 0.14}, "definitions": {"electron_barrier_eV": "The substrate's conduction edge less the Fermi level.", "hole_barrier_eV": "The Fermi level less the substrate's valence edge.", "work_of_separation_J_per_m2": "The energy to part the interface into two relaxed slabs, with the film still strained.", "shortest_distance_across_A": "The shortest distance between an atom of the substrate and one of the film.", "interface_dipole_eV": "How far joining raises the film's levels against the substrate's, from where a common vacuum level puts them.", "standard_errors": "Rough allowances for tied endings, a field in a slab, charge in r²SCAN's bands or a semimetal's gap on the k-mesh. They aren't statistical, and leave out the method's own error."}, "search": ["the learned potential PET-MAD, with D3's dispersion, relaxed 32 placings of 2 pairs of endings, and has a work of separation of 2.41 J/m² for this one", "BaAu₂O₄(101) is made neutral by a partly filled outer plane, and ends, before relaxing and in 2 cells of its face, in Au, Ba₂O₂ at 0.8 Å, O₂ at 1.0 Å, O₂ at 1.7 Å", "AuSn₄ ends, before relaxing and in one cell of its face, in Sn₂, Au at 1.1 Å, Sn₂ at 2.2 Å"], "other_endings": ["in the same DFT with BaAu₂O₄ ending in O, Au at 1.0 Å, Ba₂O₂ at 1.7 Å, O at 2.0 Å, which ranks 0.52 J/m² behind: electron barrier 0.96 eV, hole barrier 2.05 eV, dipole +0.36 eV and work of separation 1.88 J/m², with a bare ionisation energy of 6.01 eV for BaAu₂O₄ and Sn–O nearest across (its joined cell's furthest atom, of Sn, moved 1.96 Å; less sure, for a field in a slab, states deep in a bare slab's gap, a rearranged joined cell and the start of a reaction or of mixing)"], "bonding": "shortest distance across 2.12 Å (Sn–O, the film's atom first); contacts within 1.17 times their covalent radii and 0.7 Å of both atoms' shortest: Sn–O 12.8 per nm² at 2.12–2.26 Å, Sn–Au 5.1 per nm² at 2.61–2.85 Å, Au–Au 1.3 per nm² at 2.89 Å, Au–Ba 2.6 per nm² at 3.59–3.67 Å, Sn–Ba 1.3 per nm² at 3.84 Å", "structure": {"cell_A": [[3.213, 6.063, 0.0], [-9.639, 6.063, 0.0], [0.0, 0.0, 48.0]], "symbols": "Au Ba Ba O O O O O O O O Au Au Au Au Au Au O O O O O O O O Ba Ba Au Au Ba Ba O O O O O O O O Au Au Au Au Au Au O O O O O O O O Ba Ba Au Au Ba Ba O O O O O O O O Au Au Au Au Au Au O O O O O O O O Ba Ba Au Au Ba Ba O O O O O O O O Au Au Au Au Au Au O O O O O O O O Ba Ba Au Sn Sn Au Sn Sn Sn Sn Au Sn Sn Sn Sn Au Sn Sn Sn Sn Au Sn Sn Sn Sn Au Sn Sn Sn Sn Au Sn Sn Sn Sn Au Sn Sn Sn Sn Au Sn Sn", "substrate_atoms": 112, "positions_from_the_learned_potential_A": [[0.21, 5.86, 7.1], [-3.38, 8.54, 7.32], [0.02, 2.48, 7.34], [-7.4, 4.94, 7.53], [-1.54, 4.97, 7.19], [2.04, 6.36, 7.69], [-4.76, 6.39, 7.8], [-4.36, 3.56, 8.32], [-7.39, 9.65, 8.35], [-1.85, 7.18, 9.12], [-8.14, 7.19, 9.16], [-8.04, 5.19, 9.32], [-3.33, 2.14, 9.27], [-4.84, 5.23, 9.34], [-1.8, 5.16, 9.18], [-6.43, 8.21, 9.34], [1.75, 5.25, 9.37], [-1.61, 3.18, 9.33], [-4.73, 9.26, 9.53], [-5.49, 6.8, 10.41], [0.93, 6.82, 10.34], [-4.93, 4.16, 11.07], [1.49, 4.21, 11.07], [-2.21, 5.36, 11.17], [-5.5, 11.51, 11.24], [-3.2, 7.95, 11.35], [-0.01, 1.93, 11.33], [-3.21, 3.85, 12.03], [-6.43, 9.94, 12.06], [-6.43, 5.79, 12.73], [-0.0, 5.79, 12.73], [-7.37, 8.36, 12.89], [-0.95, 8.36, 12.89], [-1.49, 3.52, 13.03], [-4.71, 9.58, 13.03], [-4.16, 6.99, 13.74], [-0.95, 0.93, 13.74], [-4.93, 4.52, 14.64], [1.49, 4.52, 14.64], [-8.03, 8.59, 14.77], [-3.21, 5.56, 14.77], [-4.82, 8.59, 14.77], [-1.61, 8.59, 14.77], [-6.43, 11.62, 14.77], [-1.61, 2.52, 14.77], [-1.49, 6.59, 14.9], [-7.92, 6.59, 14.9], [-5.48, 10.18, 15.8], [-2.27, 4.12, 15.8], [-4.93, 7.59, 16.51], [-1.72, 1.53, 16.51], [-2.27, 8.82, 16.66], [0.95, 2.75, 16.66], [-6.43, 5.32, 16.82], [0.0, 5.32, 16.82], [-3.21, 7.26, 17.5], [-0.0, 1.19, 17.5], [-6.43, 9.2, 18.18], [-3.21, 3.14, 18.18], [2.27, 5.7, 18.34], [-4.16, 5.7, 18.34], [-1.49, 6.92, 18.48], [-7.92, 6.92, 18.48], [-4.16, 10.4, 19.19], [-0.95, 4.33, 19.19], [-4.93, 7.93, 20.09], [-1.72, 1.86, 20.09], [1.61, 5.93, 20.22], [-3.21, 8.96, 20.22], [-8.03, 5.93, 20.22], [-4.82, 5.93, 20.22], [-0.0, 2.9, 20.22], [-1.61, 5.93, 20.22], [-4.71, 3.93, 20.35], [1.72, 3.93, 20.35], [-8.69, 7.52, 21.25], [-2.27, 7.52, 21.25], [-4.93, 11.0, 21.96], [-1.72, 4.93, 21.96], [-5.48, 6.16, 22.11], [0.95, 6.16, 22.11], [-6.43, 8.72, 22.27], [-3.21, 2.66, 22.27], [-6.44, 4.61, 22.97], [-0.01, 4.6, 22.95], [0.01, 0.47, 23.55], [-3.21, 6.55, 23.55], [-0.98, 3.04, 23.79], [-4.21, 9.13, 23.83], [-4.71, 4.29, 24.01], [1.72, 4.28, 23.98], [-7.35, 7.74, 24.68], [-0.97, 7.77, 24.75], [-8.11, 5.3, 25.65], [-1.73, 5.28, 25.6], [-1.54, 3.27, 25.69], [-6.41, 6.36, 25.75], [1.62, 3.26, 25.7], [-4.71, 9.35, 25.74], [-0.02, 6.33, 25.76], [-4.82, 3.32, 25.76], [-4.65, 7.35, 25.89], [-1.48, 1.26, 25.88], [0.91, 4.81, 26.8], [-5.47, 4.93, 26.85], [-8.17, 8.44, 27.58], [-1.81, 8.56, 27.65], [-5.0, 9.54, 27.77], [-1.84, 3.5, 27.7], [-9.61, 6.06, 27.64], [-3.09, 6.18, 27.66], [0.37, 6.15, 29.9], [-6.13, 11.65, 40.88], [0.99, 2.6, 40.9], [-4.18, 10.15, 39.71], [-5.21, 5.7, 39.01], [-3.14, 2.47, 39.02], [-8.55, 5.72, 37.77], [0.21, 2.44, 37.78], [-4.17, 4.07, 36.76], [-6.29, 5.67, 35.69], [-2.04, 2.47, 35.69], [-6.29, 11.74, 34.61], [1.17, 2.48, 34.61], [-4.2, 10.14, 33.53], [-5.31, 5.74, 32.49], [-3.03, 2.39, 32.51], [-8.27, 5.55, 31.16], [0.02, 2.22, 31.3], [-4.13, 4.19, 30.61], [-6.35, 4.23, 28.75], [-3.26, 2.43, 28.85], [-2.91, 5.59, 40.88], [-2.23, 8.66, 40.9], [-0.97, 4.09, 39.71], [1.22, 5.7, 39.01], [-6.36, 8.53, 39.02], [-2.12, 5.72, 37.77], [-3.0, 8.5, 37.78], [-7.38, 10.14, 36.76], [0.14, 5.67, 35.69], [-5.25, 8.54, 35.69], [-3.08, 5.67, 34.61], [-2.04, 8.54, 34.61], [-0.95, 4.05, 33.51], [1.2, 5.65, 32.54], [-6.29, 8.49, 32.5], [-1.98, 5.71, 31.4], [-3.13, 8.49, 31.42], [-7.32, 10.11, 30.57], [0.16, 3.8, 28.62], [-6.33, 8.2, 28.87]], "relaxed_positions_A": [[0.21, 5.86, 7.1], [-3.38, 8.54, 7.32], [0.02, 2.48, 7.34], [-7.4, 4.94, 7.53], [-1.54, 4.97, 7.19], [2.04, 6.36, 7.69], [-4.76, 6.39, 7.8], [-4.36, 3.56, 8.32], [-7.39, 9.65, 8.35], [-1.85, 7.18, 9.12], [-8.14, 7.19, 9.16], [-8.04, 5.19, 9.32], [-3.33, 2.14, 9.27], [-4.84, 5.23, 9.34], [-1.8, 5.16, 9.18], [-6.43, 8.21, 9.34], [1.75, 5.25, 9.37], [-1.61, 3.18, 9.33], [-4.73, 9.26, 9.53], [-5.49, 6.8, 10.41], [0.93, 6.82, 10.34], [-4.93, 4.16, 11.07], [1.49, 4.21, 11.07], [-2.21, 5.36, 11.17], [-5.5, 11.51, 11.24], [-3.2, 7.95, 11.35], [-0.01, 1.93, 11.33], [-3.21, 3.85, 12.03], [-6.43, 9.94, 12.06], [-6.43, 5.79, 12.73], [0.0, 5.79, 12.73], [-7.37, 8.36, 12.89], [-0.95, 8.36, 12.89], [-1.49, 3.52, 13.03], [-4.71, 9.58, 13.03], [-4.16, 6.99, 13.74], [-0.95, 0.93, 13.74], [-4.93, 4.52, 14.64], [1.49, 4.52, 14.64], [-8.03, 8.59, 14.77], [-3.21, 5.56, 14.77], [-4.82, 8.59, 14.77], [-1.61, 8.59, 14.77], [-6.43, 11.62, 14.77], [-1.61, 2.52, 14.77], [-1.49, 6.59, 14.9], [-7.92, 6.59, 14.9], [-5.48, 10.18, 15.8], [-2.27, 4.12, 15.8], [-4.93, 7.59, 16.51], [-1.72, 1.53, 16.51], [-2.27, 8.82, 16.66], [0.95, 2.75, 16.66], [-6.43, 5.32, 16.82], [0.0, 5.32, 16.82], [-3.21, 7.26, 17.5], [0.0, 1.19, 17.5], [-6.43, 9.2, 18.18], [-3.21, 3.14, 18.18], [2.27, 5.7, 18.34], [-4.16, 5.7, 18.34], [-1.49, 6.92, 18.48], [-7.92, 6.92, 18.48], [-4.16, 10.4, 19.19], [-0.95, 4.33, 19.19], [-4.93, 7.93, 20.09], [-1.72, 1.86, 20.09], [1.61, 5.93, 20.22], [-3.21, 8.96, 20.22], [-8.03, 5.93, 20.22], [-4.82, 5.93, 20.22], [0.0, 2.9, 20.22], [-1.61, 5.93, 20.22], [-4.71, 3.93, 20.35], [1.72, 3.93, 20.35], [-8.69, 7.52, 21.25], [-2.27, 7.52, 21.25], [-4.93, 11.0, 21.96], [-1.72, 4.93, 21.96], [-5.48, 6.16, 22.11], [0.95, 6.16, 22.11], [-6.43, 8.72, 22.27], [-3.21, 2.66, 22.27], [-6.43, 4.61, 22.95], [-0.0, 4.6, 22.94], [0.01, 0.47, 23.57], [-3.21, 6.55, 23.58], [-0.97, 3.03, 23.76], [-4.2, 9.13, 23.79], [-4.71, 4.28, 23.95], [1.72, 4.27, 23.94], [-7.31, 7.72, 24.63], [-0.93, 7.72, 24.7], [-8.12, 5.29, 25.6], [-1.76, 5.25, 25.58], [-1.57, 3.24, 25.66], [-6.41, 6.35, 25.75], [1.62, 3.23, 25.68], [-4.72, 9.34, 25.71], [-0.03, 6.28, 25.74], [-4.83, 3.29, 25.75], [-4.65, 7.34, 25.87], [-1.48, 1.22, 25.85], [0.86, 4.76, 26.82], [-5.52, 4.92, 26.89], [-8.18, 8.38, 27.55], [-1.87, 8.54, 27.71], [-5.03, 9.53, 27.73], [-1.9, 3.45, 27.67], [-9.64, 6.01, 27.61], [-3.11, 6.12, 27.65], [0.35, 6.08, 29.82], [-6.06, 11.81, 40.91], [1.06, 2.75, 40.93], [-4.11, 10.3, 39.74], [-5.14, 5.85, 39.04], [-3.07, 2.62, 39.05], [-8.48, 5.87, 37.8], [0.28, 2.59, 37.81], [-4.1, 4.23, 36.79], [-6.22, 5.83, 35.72], [-1.97, 2.63, 35.72], [-6.22, 11.89, 34.64], [1.24, 2.63, 34.64], [-4.12, 10.27, 33.52], [-5.24, 5.86, 32.47], [-2.97, 2.49, 32.55], [-8.19, 5.61, 31.14], [0.1, 2.24, 31.37], [-4.12, 4.21, 30.62], [-6.31, 4.09, 28.72], [-3.3, 2.41, 28.87], [-2.84, 5.74, 40.91], [-2.16, 8.81, 40.93], [-0.89, 4.24, 39.74], [1.29, 5.85, 39.04], [-6.29, 8.68, 39.05], [-2.05, 5.87, 37.8], [-2.93, 8.65, 37.81], [-7.31, 10.29, 36.79], [0.21, 5.83, 35.72], [-5.18, 8.69, 35.72], [-3.01, 5.83, 34.64], [-1.97, 8.69, 34.64], [-0.87, 4.19, 33.51], [1.3, 5.78, 32.49], [-6.24, 8.63, 32.51], [-1.92, 5.74, 31.4], [-3.1, 8.48, 31.47], [-7.3, 10.17, 30.51], [0.13, 3.69, 28.61], [-6.36, 8.21, 28.83]], "largest_force_eV_per_A": 0.077}, "notes_on_the_results": {"warnings": ["The slab of BaAu₂O₄ carries a field, by which its levels are put 0.94 eV lower at the interface than in its middle. The values are less sure for that.", "Alone, the slab of BaAu₂O₄ has states deep in its gap, as a face that isn't fully reconstructed does. Its bare levels, the dipole and the work may therefore be far from a real surface's, and so may the line-up where the crystals hardly bond.", "The joined cell has rearranged, moving an atom of Au in BaAu₂O₄ by 2.4 Å and an atom of Sn in AuSn₄ by 2.2 Å, and another search could end elsewhere.", "The crystals have begun to react or mix, and the values include that. These atoms have lost at least half of their shortest bonds to their own crystal, and are bonded to the other: 2 O of BaAu₂O₄ (from Au to Sn) and 1 Au of BaAu₂O₄ (from O to Sn)."]}, "run_times": ["structure search with the learned potential PET-MAD and D3 (152 atoms): 492 s on 16 vCPUs (AMD EPYC).", "r²SCAN+rVV10 potentials and edges of a bulk crystal in our DFT code (14 atoms): 7 s on 16 vCPUs (AMD EPYC).", "HSE06 band edges of a bulk crystal in our DFT code (14 atoms): 18 s on 16 vCPUs (Intel Xeon).", "r²SCAN+rVV10 relaxation of a slab in our DFT code, 5 runs (40 to 152 atoms): 96 to 686 s each on 16 vCPUs (Intel Xeon).", "r²SCAN+rVV10 single point of a slab in our DFT code, 2 runs (152 atoms): 502 to 1,087 s each on 60 vCPUs (Intel Xeon).", "r²SCAN+rVV10 single point of a slab in our DFT code, 3 runs (40 to 112 atoms): 136 to 618 s each on 16 vCPUs (Intel Xeon)."]}